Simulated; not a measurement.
{"material": "P-6m2 TaN(10-10) on I-42d CuInTe₂(001)", "family": "metals on semiconductors and insulators", "design": {"substrate": "CuInTe2", "film": "TaN P-6m2", "fit": 1}, "method": "One abrupt interface between two stoichiometric slabs in vacuum, at 0 K, with the film strained to the substrate. Indices are on the axes of each space group's standard setting. Each crystal was relaxed beforehand in r²SCAN+rVV10 in VASP. The learned potential PET-MAD ranked its faces and endings, and with D3 chose the arrangement, and but for magnetic metals and some other magnets set the film's thinning and inner displacements and each slab's far face, which DFT holds as they are. r²SCAN+rVV10 in our DFT code (PAW, 480 eV, dipole correction) relaxed up to 6 Å on each side of the interface, and the same atoms of each slab alone, for up to three pairs of endings. The values are those of the pair with the highest work of separation less the cost of its two cuts, which is the potential's less what the bare slabs gain in DFT. Band edges are those of the unstrained bulk crystals in HSE06, plus any spin–orbit shift from r²SCAN in VASP, lined up by the atoms' potentials in each slab's middle, and followed to the interface along any field there.", "check_against_measurements": {"summary": "The barriers were compared with published measurements on 249 pairs, whatever face was measured and with a pair's two barriers related by its measured gap, and were 0.45 eV off for electrons and 0.53 for holes (root mean square), with the largest misses on wide gaps. Their differences between two substrates under one metal beat predicting none, though for electrons only narrowly without the gaps of over 5 eV, but those between two metals on one substrate didn't: they were 0.44 eV off against 0.38, though 70% of those measured at 0.2 eV or more had the right sign. The works were compared with those of 62 pairs, mostly from liquid drops on ceramics or glass and then raised by 28% (the median by which the solid metals' calculated surface energies exceed their liquids' measured surface tensions), and were 0.76 J/m² too high on average, most of all on nitrides, SiC and diamond, and their differences were worse than predicting none (1.04 against 0.54 J/m²). The dipole is unchecked. Where two metals' barriers were calculated to differ by 0.65 eV or more, the measured difference was typically a third of that, so a ranking of metals is the calculation's, and may not hold in real contacts. The 25 electron barriers that were calculated at 0.6 eV or less, with 1.5 eV or more for holes, were 0.5 eV too low on average. About a fifth of the library was added after this comparison: most of its magnets, ordered alloys and semimetals, every crystal of over 24 atoms, and those with Pr, Nd or a noble gas. Eleven electron barriers with those metals, seven of them Cr's, were then 0.77 eV off, or 0.43 without Cr on BN, which was 2.2 eV too low. Three more were stopped unfinished.", "properties": {"electron barrier": {"bar": "missed, with an error in a change of substrate of 0.63 eV, against a bar of 0.40 and 1.31 for predicting no change", "least_change_taken_as_resolved": "0.65 eV"}, "hole barrier": {"bar": "missed, with an error in a change of substrate of 0.80 eV, against a bar of 0.40 and 1.71 for predicting no change", "least_change_taken_as_resolved": "0.8 eV"}}, "failed": {"a barrier's change between two metals on one substrate": "an error of 0.44 eV, against a bar of 0.40 and 0.38 for predicting no change", "work of separation": "an error in a change of 1.04 J/m², against a bar of 0.45 and 0.54 for predicting no change"}}, "known_limit": "Against measurements of liquid metals on crystals with a gap, this method's works of separation did worse than predicting no change. They are those of ideal, clean faces, and can be many times the measured ones, above all on diamond, SiC and nitrides. Our DFT code often warns that a k-mesh, which is shifted off Γ, lacks the crystal's symmetry. For 107 bulk crystals with that warning, the HSE06 gaps were within 0.1 eV of VASP's. Its effect on the slabs is untested.", "warnings": ["Nothing tests how far the two crystals would react in time, or whether this interface could be grown. Other faces, endings or oxygen contents can give very different values."], "caution": "Some of these results are doubtful; see the notes after them.", "substrate": {"formula": "CuInTe2", "space_group": "I-42d", "lattice_lengths_A": [6.209, 6.209, 12.407], "face": "(001)", "cells_in_the_ending": 1, "outer_planes_before_relaxing": "Te, CuIn at 1.6 Å (the cut goes through a plane of Te₂, and leaves it partly filled, with Te)", "on_the_relaxed_bare_face": "each element's outermost atom lies at a depth of 0.0 Å for Te, 2.0 Å for Cu and 2.1 Å for In", "hse06_gap_eV": 0.83, "r2scan_rvv10_gap_without_spin_orbit_coupling_eV": 0.46, "spin_orbit_coupling_included": true, "bare_ionisation_energy_eV": 5.65, "bare_electron_affinity_eV": 4.82}, "film": {"formula": "TaN", "space_group": "P-6m2", "lattice_lengths_A": [2.931, 2.931, 2.881], "face": "(10-10)", "cells_in_the_ending": 1, "outer_planes_before_relaxing": "N, Ta at 0.8 Å, N at 2.5 Å", "on_the_relaxed_bare_face": "each element's outermost atom lies at a depth of 0.0 Å for N and 0.6 Å for Ta", "note": "The lattice lengths are the unstrained crystal's, and the bare levels the strained film's.", "bare_work_function_eV": 5.44}, "fit": "9 cells of TaN(10-10) on 2 of CuInTe₂(001), with [0001] along [110], in 77.1 Å² and 154 atoms; the film is strained by +1.6% and −0.1% in the plane and −0.1% along its normal", "values": {"electron_barrier_eV": 0.73, "hole_barrier_eV": 0.1, "work_of_separation_J_per_m2": 0.45, "shortest_distance_across_A": 2.16, "interface_dipole_eV": -0.12}, "standard_errors": {"electron_barrier_eV": 0.2, "hole_barrier_eV": 0.2, "interface_dipole_eV": 0.2}, "definitions": {"electron_barrier_eV": "The substrate's conduction edge less the Fermi level.", "hole_barrier_eV": "The Fermi level less the substrate's valence edge.", "work_of_separation_J_per_m2": "The energy to part the interface into two relaxed slabs, with the film still strained.", "shortest_distance_across_A": "The shortest distance between an atom of the substrate and one of the film.", "interface_dipole_eV": "How far joining raises the film's levels against the substrate's, from where a common vacuum level puts them.", "standard_errors": "Rough allowances for tied endings, a field in a slab, charge in r²SCAN's bands or a semimetal's gap on the k-mesh. They aren't statistical, and leave out the method's own error."}, "search": ["the learned potential PET-MAD, with D3's dispersion, relaxed 32 placings, and has a work of separation of 0.35 J/m² for this one", "CuInTe₂ ends, before relaxing and in one cell of its face, in Te, CuIn at 1.6 Å (the cut goes through a plane of Te₂, and leaves it partly filled, with Te)", "TaN ends, before relaxing and in one cell of its face, in N, Ta at 0.8 Å, N at 2.5 Å"], "other_endings": [], "bonding": "shortest distance across 2.16 Å (N–Te, the film's atom first); contacts within 1.17 times their covalent radii and 0.7 Å of both atoms' shortest: N–Te 2.6 per nm² at 2.16–2.17 Å, N–In 1.3 per nm² at 2.47 Å, Ta–In 1.3 per nm² at 3.20 Å", "structure": {"cell_A": [[6.209, 6.209, 0.0], [-6.209, 6.209, 0.0], [0.0, 0.0, 50.4]], "symbols": "Te Cu In Te Te Cu In Te Te Cu In Te Te Cu In Te Te Cu In Te Te Cu In Te Te Cu In Te Te Cu In Te Te Cu In Te Te Cu In Te Te Cu In Te Te Cu In Te Te Cu In Te Te Cu In Te Te Cu In Te Te Cu In Te Ta N Ta N Ta N Ta N Ta N Ta N Ta N Ta N Ta N Ta N Ta N Ta N Ta N Ta N Ta N Ta N Ta N Ta N Ta N Ta N Ta N Ta N Ta N Ta N Ta N Ta N Ta N Ta N Ta N Ta N Ta N Ta N Ta N Ta N Ta N Ta N Ta N Ta N Ta N Ta N Ta N Ta N Ta N Ta N Ta N", "substrate_atoms": 64, "positions_from_the_learned_potential_A": [[1.67, 4.45, 6.67], [0.49, 9.88, 8.7], [2.63, 5.71, 8.79], [-1.47, 10.65, 10.16], [1.56, 1.75, 10.1], [-3.09, 9.3, 11.68], [0.0, 0.04, 11.73], [-1.76, 7.76, 13.25], [1.76, 4.66, 13.25], [3.1, 6.21, 14.8], [-0.0, 9.31, 14.8], [-4.66, 7.55, 16.35], [4.66, 4.87, 16.35], [6.21, 6.21, 17.9], [3.1, 3.1, 17.9], [1.34, 4.66, 19.46], [-1.34, 7.76, 19.46], [-0.0, 9.31, 21.01], [3.1, 6.21, 21.01], [-1.55, 10.65, 22.56], [1.55, 1.76, 22.56], [3.1, 3.1, 24.11], [6.21, 6.21, 24.11], [-1.76, 7.76, 25.66], [1.76, 4.66, 25.66], [3.04, 6.28, 27.23], [-0.06, 9.36, 27.25], [-4.23, 7.8, 28.76], [4.47, 4.83, 28.8], [0.01, 0.23, 29.54], [1.69, 4.24, 30.55], [-1.22, 7.9, 30.88], [1.67, 10.66, 6.67], [0.49, 3.67, 8.7], [-3.58, 5.71, 8.79], [-1.47, 4.44, 10.16], [1.56, 7.95, 10.1], [-3.09, 3.09, 11.68], [0.0, 6.25, 11.73], [4.44, 7.76, 13.25], [-4.44, 4.66, 13.25], [-3.1, 6.21, 14.8], [-0.0, 3.1, 14.8], [1.55, 7.55, 16.35], [-1.55, 4.87, 16.35], [-0.0, 6.21, 17.9], [3.1, 9.31, 17.9], [1.34, 10.87, 19.46], [-1.34, 1.55, 19.46], [-0.0, 3.1, 21.01], [-3.1, 6.21, 21.01], [-1.55, 4.44, 22.56], [1.55, 7.97, 22.56], [3.1, 9.31, 24.11], [-0.0, 6.21, 24.11], [4.44, 7.76, 25.66], [-4.44, 4.66, 25.66], [-3.01, 6.13, 27.21], [0.07, 3.02, 27.22], [1.65, 7.8, 28.84], [-1.77, 4.45, 28.77], [0.02, 6.02, 29.53], [1.27, 10.56, 30.64], [-0.91, 2.16, 30.94], [-2.17, 5.81, 43.73], [-2.17, 3.74, 42.92], [-1.13, 4.77, 41.23], [-1.13, 2.7, 40.38], [-2.16, 5.8, 38.7], [-2.17, 3.74, 37.86], [-1.12, 4.77, 36.16], [-1.13, 2.7, 35.34], [-0.11, 3.76, 33.59], [-2.19, 3.78, 33.01], [-4.24, 7.88, 43.73], [-4.24, 5.81, 42.92], [-3.2, 6.84, 41.23], [-3.2, 4.77, 40.38], [-4.23, 7.87, 38.7], [-4.24, 5.81, 37.86], [-3.2, 6.85, 36.16], [-3.2, 4.78, 35.36], [-2.16, 5.77, 33.59], [-4.24, 5.82, 32.96], [-0.1, 3.74, 43.73], [-0.1, 1.67, 42.92], [0.94, 2.7, 41.23], [-5.27, 6.84, 40.38], [-0.09, 3.73, 38.7], [-0.1, 1.67, 37.86], [0.94, 2.7, 36.15], [-5.26, 6.85, 35.34], [-4.22, 7.86, 33.6], [-0.08, 1.64, 32.94], [1.97, 9.95, 43.73], [1.97, 7.88, 42.92], [3.01, 8.91, 41.23], [3.01, 6.84, 40.38], [1.98, 9.94, 38.7], [1.97, 7.88, 37.86], [3.01, 8.91, 36.17], [3.01, 6.83, 35.35], [4.0, 7.87, 33.54], [1.98, 7.87, 32.96], [-0.1, 12.02, 43.73], [-0.1, 9.95, 42.92], [0.94, 10.98, 41.23], [0.94, 8.91, 40.38], [-0.09, 12.01, 38.7], [-0.1, 9.95, 37.86], [0.94, 10.98, 36.17], [0.94, 8.91, 35.35], [1.99, 9.94, 33.6], [-0.08, 10.0, 32.98], [4.04, 7.88, 43.73], [4.04, 5.81, 42.92], [5.08, 6.84, 41.23], [-1.13, 10.98, 40.38], [4.05, 7.87, 38.7], [4.04, 5.81, 37.86], [5.08, 6.84, 36.16], [-1.13, 10.98, 35.35], [-0.09, 11.99, 33.62], [4.04, 5.79, 32.96], [-0.1, 7.88, 43.73], [-0.1, 5.81, 42.92], [0.94, 6.84, 41.23], [0.94, 4.77, 40.38], [-0.09, 7.87, 38.7], [-0.1, 5.81, 37.86], [0.94, 6.84, 36.16], [0.95, 4.76, 35.34], [1.98, 5.82, 33.6], [-0.07, 5.77, 32.97], [-2.17, 9.95, 43.73], [-2.17, 7.88, 42.92], [-1.13, 8.91, 41.23], [-1.13, 6.84, 40.38], [-2.16, 9.94, 38.7], [-2.17, 7.88, 37.86], [-1.12, 8.9, 36.15], [-1.12, 6.85, 35.33], [-0.05, 7.87, 33.53], [-2.17, 7.88, 32.91], [1.97, 5.81, 43.73], [1.97, 3.74, 42.92], [3.01, 4.77, 41.23], [-3.2, 8.91, 40.38], [1.98, 5.8, 38.7], [1.97, 3.74, 37.86], [3.01, 4.77, 36.16], [-3.2, 8.91, 35.32], [-2.15, 9.99, 33.59], [1.99, 3.72, 32.89]], "relaxed_positions_A": [[1.67, 4.45, 6.67], [0.49, 9.88, 8.7], [2.63, 5.71, 8.79], [-1.47, 10.65, 10.16], [1.56, 1.75, 10.1], [-3.09, 9.3, 11.68], [0.0, 0.04, 11.73], [-1.76, 7.76, 13.25], [1.76, 4.66, 13.25], [3.1, 6.21, 14.8], [0.0, 9.31, 14.8], [-4.66, 7.55, 16.35], [4.66, 4.87, 16.35], [6.21, 6.21, 17.9], [3.1, 3.1, 17.9], [1.34, 4.66, 19.46], [-1.34, 7.76, 19.46], [0.0, 9.31, 21.01], [3.1, 6.21, 21.01], [-1.55, 10.65, 22.56], [1.55, 1.76, 22.56], [3.1, 3.1, 24.11], [6.21, 6.21, 24.11], [-1.76, 7.76, 25.66], [1.76, 4.66, 25.66], [3.03, 6.3, 27.19], [-0.02, 9.31, 27.24], [-4.34, 7.71, 28.64], [4.45, 4.81, 28.7], [-0.01, 0.13, 29.57], [1.72, 4.15, 30.54], [-1.42, 7.92, 30.96], [1.67, 10.66, 6.67], [0.49, 3.67, 8.7], [-3.58, 5.71, 8.79], [-1.47, 4.44, 10.16], [1.56, 7.95, 10.1], [-3.09, 3.09, 11.68], [0.0, 6.25, 11.73], [4.44, 7.76, 13.25], [-4.44, 4.66, 13.25], [-3.1, 6.21, 14.8], [0.0, 3.1, 14.8], [1.55, 7.55, 16.35], [-1.55, 4.87, 16.35], [0.0, 6.21, 17.9], [3.1, 9.31, 17.9], [1.34, 10.87, 19.46], [-1.34, 1.55, 19.46], [0.0, 3.1, 21.01], [-3.1, 6.21, 21.01], [-1.55, 4.44, 22.56], [1.55, 7.97, 22.56], [3.1, 9.31, 24.11], [0.0, 6.21, 24.11], [4.44, 7.76, 25.66], [-4.44, 4.66, 25.66], [-2.96, 6.1, 27.18], [0.01, 3.07, 27.21], [1.66, 7.72, 28.86], [-1.78, 4.49, 28.81], [-0.03, 6.06, 29.65], [1.03, 10.34, 30.68], [-0.78, 2.07, 31.03], [-2.14, 5.84, 43.8], [-2.14, 3.77, 42.99], [-1.1, 4.8, 41.3], [-1.1, 2.73, 40.46], [-2.13, 5.83, 38.78], [-2.13, 3.76, 37.93], [-1.1, 4.8, 36.24], [-1.1, 2.72, 35.4], [-0.07, 3.8, 33.69], [-2.15, 3.79, 33.1], [-4.21, 7.91, 43.8], [-4.21, 5.83, 42.99], [-3.17, 6.87, 41.3], [-3.17, 4.8, 40.46], [-4.2, 7.9, 38.78], [-4.2, 5.83, 37.93], [-3.17, 6.87, 36.23], [-3.16, 4.8, 35.42], [-2.14, 5.8, 33.68], [-4.21, 5.85, 33.05], [-0.07, 3.77, 43.8], [-0.07, 1.7, 42.99], [0.97, 2.73, 41.3], [-5.24, 6.87, 40.46], [-0.06, 3.76, 38.78], [-0.06, 1.69, 37.93], [0.97, 2.73, 36.23], [-5.24, 6.88, 35.4], [-4.2, 7.88, 33.67], [-0.07, 1.68, 33.03], [2.0, 9.98, 43.8], [2.0, 7.9, 42.99], [3.04, 8.94, 41.3], [3.04, 6.87, 40.46], [2.01, 9.97, 38.78], [2.01, 7.9, 37.93], [3.04, 8.94, 36.24], [3.04, 6.86, 35.41], [4.04, 7.89, 33.66], [2.01, 7.91, 33.06], [-0.07, 12.04, 43.8], [-0.07, 9.97, 42.99], [0.97, 11.01, 41.3], [0.97, 8.94, 40.46], [-0.06, 12.04, 38.78], [-0.06, 9.97, 37.93], [0.97, 11.01, 36.25], [0.97, 8.94, 35.41], [2.03, 9.97, 33.7], [-0.04, 10.02, 33.06], [4.07, 7.91, 43.8], [4.07, 5.83, 42.99], [5.11, 6.87, 41.3], [-1.1, 11.01, 40.46], [4.08, 7.9, 38.78], [4.08, 5.83, 37.93], [5.11, 6.87, 36.24], [-1.1, 11.0, 35.41], [-0.06, 12.01, 33.69], [4.08, 5.81, 33.06], [-0.07, 7.91, 43.8], [-0.07, 5.83, 42.99], [0.97, 6.87, 41.3], [0.97, 4.8, 40.46], [-0.06, 7.9, 38.78], [-0.06, 5.83, 37.93], [0.97, 6.87, 36.24], [0.97, 4.79, 35.4], [2.0, 5.85, 33.67], [-0.05, 5.8, 33.06], [-2.14, 9.98, 43.8], [-2.14, 7.9, 42.99], [-1.1, 8.94, 41.3], [-1.1, 6.87, 40.46], [-2.13, 9.97, 38.78], [-2.13, 7.9, 37.93], [-1.1, 8.93, 36.23], [-1.1, 6.87, 35.39], [-0.03, 7.9, 33.65], [-2.13, 7.9, 33.01], [2.0, 5.84, 43.8], [2.0, 3.77, 42.99], [3.04, 4.8, 41.3], [-3.17, 8.94, 40.46], [2.01, 5.83, 38.78], [2.01, 3.76, 37.93], [3.04, 4.79, 36.23], [-3.17, 8.94, 35.38], [-2.13, 10.01, 33.67], [2.01, 3.74, 32.96]], "largest_force_eV_per_A": 0.079}, "notes_on_the_results": {"warnings": ["CuInTe₂'s bare levels, and so the dipole, are those of its partly filled plane, and may be far from a real surface's. So may the line-up, where the crystals hardly bond.", "The Fermi level has reached r²SCAN's own valence band, whose carriers hold it back, so the barriers are less sure. The edges are read just behind the relaxed atoms.", "The joined cell has rearranged, moving an atom of In in CuInTe₂ by 2.3 Å, and another search could end elsewhere.", "The crystals have begun to react or mix, and the values include that. These atoms have lost at least half of their shortest bonds to their own crystal, and are bonded to the other: 1 Te of CuInTe₂ (from In to N)."]}, "run_times": ["structure search with the learned potential PET-MAD and D3 (154 atoms): 180 s on 16 vCPUs (AMD EPYC).", "r²SCAN+rVV10 potentials and edges of a bulk crystal in our DFT code (8 atoms): 7 s on 16 vCPUs (AMD EPYC).", "HSE06 band edges of a bulk crystal in our DFT code (8 atoms): 14 s on 16 vCPUs (AMD EPYC).", "r²SCAN+rVV10 relaxation of a slab in our DFT code, 3 runs (64 to 154 atoms): 71 to 619 s each on 16 vCPUs (AMD EPYC, Intel Xeon).", "r²SCAN+rVV10 single point of a slab in our DFT code, 3 runs (64 to 154 atoms): 89 to 561 s each on 16 vCPUs (AMD EPYC, Intel Xeon)."]}